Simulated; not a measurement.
{"material": "Pmc2₁ InGaN₂(010) [wurtzite (10-10)] on P4₂/mnm TiO₂(100)", "family": "junctions of semiconductors and insulators", "design": {"substrate": "TiO2", "film": "InGaN2", "fit": 1}, "method": "One abrupt interface between two stoichiometric slabs in vacuum, at 0 K, with the film strained to the substrate. Indices are on the axes of each space group's standard setting. Each crystal was relaxed beforehand in r²SCAN+rVV10 in VASP. The learned potential PET-MAD ranked its faces and endings, and with D3 chose the arrangement, and but for magnetic metals and some other magnets set the film's thinning and inner displacements and each slab's far face, which DFT holds as they are. r²SCAN+rVV10 in our DFT code (PAW, 480 eV, dipole correction) relaxed up to 6 Å on each side of the interface, and the same atoms of each slab alone, for up to three pairs of endings. The values are those of the pair with the highest work of separation less the cost of its two cuts, which is the potential's less what the bare slabs gain in DFT. Band edges are those of the unstrained bulk crystals in HSE06, plus any spin–orbit shift from r²SCAN in VASP, lined up by the atoms' potentials in each slab's middle, and followed to the interface along any field there.", "check_against_measurements": {"summary": "The valence offsets were compared with published measurements on 103 pairs, whatever face was measured, and the conduction offsets on 40, many of them derived from measured gaps. They were 0.91 and 0.93 eV off (root mean square). Half of the valence offsets were within 0.38 eV, but 19 missed by over 1 eV, and the worst by 3.9 eV. Sorted afterwards, those with a face that is said to be made neutral by a partly filled plane, or with a warning of a field, did no better than predicting no change, and those with a gap of over 6 eV were about 1.2 eV off. The work and the dipole are unchecked. About a fifth of the library was added after this comparison: most of its magnets, ordered alloys and semimetals, every crystal of over 24 atoms, and those with Pr, Nd or a noble gas.", "properties": {"valence offset": {"bar": "missed, with a mean error in a change of 0.92 eV, against a bar of 0.35 and 1.76 for predicting no change", "least_change_taken_as_resolved": "0.95 eV"}, "conduction offset": {"bar": "missed, with a mean error in a change of 0.70 eV, against a bar of 0.35 and 1.42 for predicting no change", "least_change_taken_as_resolved": "0.95 eV"}}}, "warnings": ["Under this face, InGaN₂'s ordered cell has planes with unlike shares of In and Ga, where a random alloy's are alike. So its bare levels and the values belong to this ordering and ending, and needn't be the alloy's.", "InGaN₂ is a small ordered cell, which stands for a crystal whose mixed atoms are usually disordered. Its gap and band edges may differ from a random one's by a few tenths of an eV.", "Nothing tests how far the two crystals would react in time, or whether this interface could be grown. Other faces, endings or oxygen contents can give very different values."], "substrate": {"formula": "TiO2", "space_group": "P4_2/mnm", "lattice_lengths_A": [4.587, 4.587, 2.957], "face": "(100)", "cells_in_the_ending": 1, "outer_planes_before_relaxing": "O, Ti at 0.9 Å, O at 1.8 Å, O at 2.3 Å", "on_the_relaxed_bare_face": "each element's outermost atom lies at a depth of 0.0 Å for O and 1.0 Å for Ti", "hse06_gap_eV": 3.37, "r2scan_rvv10_gap_without_spin_orbit_coupling_eV": 2.21, "spin_orbit_coupling_included": false, "bare_ionisation_energy_eV": 8.38, "bare_electron_affinity_eV": 5.0}, "film": {"formula": "InGaN2", "space_group": "Pmc2_1", "lattice_lengths_A": [3.341, 5.848, 5.45], "face": "(010)", "cells_in_the_ending": 1, "outer_planes_before_relaxing": "GaN, InN at 1.0 Å", "on_the_relaxed_bare_face": "each element's outermost atom lies at a depth of 0.0 Å for N, 0.4 Å for Ga and 1.0 Å for In", "note": "The lattice lengths are the unstrained crystal's, and the bare levels the strained film's.", "hse06_gap_eV": 1.59, "r2scan_rvv10_gap_without_spin_orbit_coupling_eV": 0.82, "spin_orbit_coupling_included": true, "bare_ionisation_energy_eV": 6.61, "bare_electron_affinity_eV": 5.02}, "fit": "3 cells of InGaN₂(010) on 4 of TiO₂(100), with [001] along [01-1], in 54.3 Å² and 192 atoms; the film is strained by +4.6% and −5.0% in the plane and +0.3% along its normal", "values": {"valence_offset_eV": 1.39, "conduction_offset_eV": -0.39, "work_of_separation_J_per_m2": 1.41, "shortest_distance_across_A": 1.85, "interface_dipole_eV": -0.37, "alignment": "straddling (type I), with the lower conduction edge in InGaN₂ and the higher valence edge in InGaN₂"}, "standard_errors": {"work_of_separation_J_per_m2": 0.04, "valence_offset_eV": 0.07, "conduction_offset_eV": 0.07, "interface_dipole_eV": 0.3, "shortest_distance_across_A": 0.07}, "definitions": {"valence_offset_eV": "The film's valence edge less the substrate's.", "conduction_offset_eV": "The film's conduction edge less the substrate's.", "work_of_separation_J_per_m2": "The energy to part the interface into two relaxed slabs, with the film still strained.", "shortest_distance_across_A": "The shortest distance between an atom of the substrate and one of the film.", "interface_dipole_eV": "How far joining raises the film's levels against the substrate's, from where a common vacuum level puts them.", "standard_errors": "Rough allowances for tied endings, a field in a slab, charge in r²SCAN's bands or a semimetal's gap on the k-mesh. They aren't statistical, and leave out the method's own error."}, "search": ["the learned potential PET-MAD, with D3's dispersion, relaxed 32 placings of 2 pairs of endings, and has a work of separation of 1.38 J/m² for this one", "TiO₂ ends, before relaxing and in one cell of its face, in O, Ti at 0.9 Å, O at 1.8 Å, O at 2.3 Å", "InGaN₂ ends, before relaxing and in one cell of its face, in GaN, InN at 1.0 Å", "InGaN₂'s indices are on its ordered cell's axes, and its (010) is the (10-10) face of its parent wurtzite"], "other_endings": ["in the same DFT with InGaN₂ ending in InN, GaN at 1.0 Å, GaN at 2.8 Å, which ranks 0.02 J/m² behind: valence offset +1.54 eV, conduction offset −0.24 eV, dipole −0.98 eV and work of separation 1.34 J/m², with a bare ionisation energy of 5.86 eV for InGaN₂ and N–Ti nearest across (its joined cell's furthest atom, of O, moved 1.36 Å; less sure, for a rearranged joined cell)", "another pair of endings ties with the first, in this ranking or in the potential's alone, so its values could have come first"], "bonding": "shortest distance across 1.85 Å (Ga–O, the film's atom first); contacts within 1.17 times their covalent radii and 0.7 Å of both atoms' shortest: Ga–O 5.5 per nm² at 1.85–2.05 Å, N–Ti 3.7 per nm² at 1.96–1.98 Å", "structure": {"cell_A": [[2.957, 4.587, 0.0], [-8.872, 4.587, 0.0], [0.0, 0.0, 56.0]], "symbols": "O Ti O O Ti O O Ti O O Ti O O Ti O O Ti O O Ti O O Ti O O Ti O O Ti O O Ti O O Ti O O Ti O O Ti O O Ti O O Ti O O Ti O O Ti O O Ti O O Ti O O Ti O O Ti O O Ti O O Ti O O Ti O O Ti O O Ti O O Ti O O Ti O O Ti O O Ti O O Ti O N Ga N In In N Ga N N Ga N In In N Ga N N Ga N In In N Ga N N Ga N In In N Ga N N Ga N In In N Ga N N Ga N In In N Ga N N Ga N In In N Ga N N Ga N In In N Ga N N Ga N In In N Ga N N Ga N In In N Ga N N Ga N In In N Ga N N Ga N In In N Ga N", "substrate_atoms": 96, "positions_from_the_learned_potential_A": [[-5.92, 6.3, 7.47], [-4.44, 6.8, 8.44], [-5.91, 8.0, 9.22], [-4.44, 5.59, 9.81], [-5.92, 4.55, 10.68], [-4.44, 8.33, 11.58], [-5.91, 6.04, 12.09], [-4.44, 6.88, 13.0], [-5.91, 7.78, 13.9], [-4.44, 5.49, 14.39], [-5.91, 4.59, 15.29], [-4.44, 8.28, 16.19], [-5.91, 5.98, 16.69], [-4.44, 6.88, 17.59], [-5.91, 7.78, 18.48], [-4.44, 5.49, 18.98], [-5.91, 4.59, 19.88], [-4.42, 8.28, 20.77], [-5.89, 5.97, 21.29], [-4.42, 6.82, 22.04], [-5.89, 7.88, 22.91], [-4.4, 5.79, 23.73], [-5.89, 4.67, 24.15], [-7.36, 4.3, 25.38], [-2.96, 6.3, 7.47], [-1.48, 6.8, 8.44], [-5.91, 3.41, 9.22], [-1.48, 5.59, 9.81], [-2.97, 4.55, 10.68], [-4.44, 3.74, 11.58], [-2.96, 6.04, 12.09], [-1.48, 6.88, 13.0], [-5.91, 3.19, 13.9], [-1.48, 5.49, 14.39], [-2.96, 4.59, 15.29], [-4.44, 3.69, 16.19], [-2.96, 5.98, 16.69], [-1.48, 6.88, 17.59], [-5.91, 3.19, 18.48], [-1.48, 5.49, 18.98], [-2.96, 4.59, 19.88], [-4.43, 3.68, 20.78], [-2.94, 5.96, 21.34], [-4.33, 2.29, 22.24], [-5.91, 3.29, 23.03], [-1.46, 5.66, 23.91], [-2.92, 5.04, 24.93], [-4.53, 4.05, 25.39], [-0.0, 1.71, 7.47], [-7.4, 6.8, 8.44], [0.0, 3.41, 9.22], [-7.39, 5.59, 9.81], [-5.92, 9.14, 10.68], [1.48, 3.74, 11.58], [0.0, 1.45, 12.09], [1.48, 2.29, 13.0], [-0.0, 3.19, 13.9], [-7.39, 5.49, 14.39], [0.0, 0.0, 15.29], [1.48, 3.69, 16.19], [0.0, 1.4, 16.69], [1.48, 2.29, 17.59], [-0.0, 3.19, 18.48], [-7.39, 5.49, 18.98], [0.0, 0.0, 19.88], [1.47, 3.7, 20.74], [-0.06, 1.41, 21.31], [1.34, 2.31, 22.1], [-0.02, 3.25, 23.1], [-7.38, 5.65, 23.47], [-5.98, 9.05, 24.23], [1.64, 3.53, 25.19], [-2.96, 1.71, 7.47], [-1.48, 2.21, 8.44], [-2.95, 3.41, 9.22], [-1.48, 1.0, 9.81], [-0.01, 4.55, 10.68], [-1.48, 3.74, 11.58], [0.0, 6.04, 12.09], [-1.48, 2.29, 13.0], [-2.96, 3.19, 13.9], [-1.48, 0.9, 14.39], [0.0, 4.59, 15.29], [-1.48, 3.69, 16.19], [0.0, 5.98, 16.69], [-1.48, 2.29, 17.59], [-2.96, 3.19, 18.48], [-1.48, 0.9, 18.98], [0.0, 4.59, 19.88], [-1.48, 3.7, 20.79], [-0.01, 5.95, 21.39], [-1.54, 2.45, 22.32], [-2.99, 3.28, 23.05], [-1.52, 1.05, 23.87], [0.05, 4.48, 24.78], [-1.69, 3.6, 25.49], [-7.31, 5.51, 48.53], [-6.37, 7.0, 48.16], [-4.52, 6.92, 47.56], [-6.19, 4.06, 47.57], [-4.77, 6.33, 45.42], [-5.99, 4.54, 45.41], [-7.73, 4.84, 44.5], [-5.86, 7.81, 44.38], [-7.34, 5.5, 42.71], [-6.26, 7.12, 42.61], [-4.51, 6.85, 41.69], [-6.23, 4.06, 41.62], [-4.75, 6.35, 39.6], [-5.99, 4.56, 39.54], [-7.74, 4.83, 38.61], [-5.86, 7.8, 38.51], [-7.34, 5.5, 36.84], [-6.26, 7.12, 36.74], [-4.51, 6.85, 35.82], [-6.23, 4.06, 35.75], [-4.75, 6.35, 33.73], [-5.99, 4.56, 33.67], [-7.74, 4.83, 32.75], [-5.86, 7.8, 32.64], [-7.36, 5.53, 30.96], [-6.27, 7.16, 30.81], [-4.45, 6.8, 30.02], [-6.25, 4.03, 29.96], [-4.69, 6.32, 27.89], [-5.91, 4.58, 27.9], [-7.69, 4.87, 27.16], [-5.71, 8.06, 27.78], [-1.39, 2.45, 48.53], [-0.45, 3.94, 48.16], [1.39, 3.86, 47.56], [-0.28, 1.01, 47.57], [1.15, 3.27, 45.42], [-0.07, 1.49, 45.41], [-1.82, 1.78, 44.5], [0.05, 4.75, 44.38], [-1.42, 2.44, 42.71], [-0.35, 4.06, 42.61], [1.4, 3.79, 41.69], [-0.32, 1.0, 41.62], [1.16, 3.29, 39.6], [-0.07, 1.5, 39.54], [-1.83, 1.77, 38.61], [0.06, 4.74, 38.51], [-1.42, 2.44, 36.84], [-0.35, 4.06, 36.74], [1.4, 3.79, 35.82], [-0.32, 1.0, 35.75], [1.16, 3.29, 33.73], [-0.07, 1.5, 33.67], [-1.83, 1.77, 32.75], [0.06, 4.74, 32.64], [-1.4, 2.43, 30.97], [-0.35, 4.06, 30.88], [1.34, 3.85, 29.96], [-0.32, 0.99, 29.79], [1.15, 3.5, 27.76], [-0.07, 1.77, 27.63], [-1.83, 2.12, 26.85], [0.11, 5.1, 26.66], [-4.35, 3.98, 48.53], [-3.41, 5.47, 48.16], [-1.57, 5.39, 47.56], [-3.23, 2.54, 47.57], [-1.81, 4.8, 45.42], [-3.03, 3.01, 45.41], [-4.77, 3.31, 44.5], [-2.9, 6.28, 44.38], [-4.38, 3.97, 42.71], [-3.31, 5.59, 42.61], [-1.55, 5.32, 41.69], [-3.28, 2.53, 41.62], [-1.8, 4.82, 39.6], [-3.03, 3.03, 39.54], [-4.79, 3.3, 38.61], [-2.9, 6.27, 38.51], [-4.38, 3.97, 36.84], [-3.31, 5.59, 36.74], [-1.55, 5.32, 35.82], [-3.28, 2.53, 35.75], [-1.8, 4.82, 33.73], [-3.03, 3.03, 33.67], [-4.79, 3.3, 32.75], [-2.9, 6.27, 32.64], [-4.38, 3.96, 31.0], [-3.29, 5.56, 30.9], [-1.55, 5.33, 29.95], [-3.26, 2.52, 29.94], [-1.74, 4.89, 27.86], [-3.09, 3.15, 27.9], [-4.86, 3.24, 27.01], [-2.9, 6.19, 26.58]], "relaxed_positions_A": [[-5.92, 6.3, 7.47], [-4.44, 6.8, 8.44], [-5.91, 8.0, 9.22], [-4.44, 5.59, 9.81], [-5.92, 4.55, 10.68], [-4.44, 8.33, 11.58], [-5.91, 6.04, 12.09], [-4.44, 6.88, 13.0], [-5.91, 7.78, 13.9], [-4.44, 5.49, 14.39], [-5.91, 4.59, 15.29], [-4.44, 8.28, 16.19], [-5.91, 5.98, 16.69], [-4.44, 6.88, 17.59], [-5.91, 7.78, 18.48], [-4.44, 5.49, 18.98], [-5.91, 4.59, 19.88], [-4.42, 8.28, 20.75], [-5.88, 5.97, 21.27], [-4.43, 6.83, 22.05], [-5.9, 7.89, 22.9], [-4.4, 5.79, 23.73], [-5.89, 4.67, 24.16], [-7.36, 4.39, 25.38], [-2.96, 6.3, 7.47], [-1.48, 6.8, 8.44], [-5.91, 3.41, 9.22], [-1.48, 5.59, 9.81], [-2.97, 4.55, 10.68], [-4.44, 3.74, 11.58], [-2.96, 6.04, 12.09], [-1.48, 6.88, 13.0], [-5.91, 3.19, 13.9], [-1.48, 5.49, 14.39], [-2.96, 4.59, 15.29], [-4.44, 3.69, 16.19], [-2.96, 5.98, 16.69], [-1.48, 6.88, 17.59], [-5.91, 3.19, 18.48], [-1.48, 5.49, 18.98], [-2.96, 4.59, 19.88], [-4.44, 3.67, 20.77], [-2.94, 5.96, 21.33], [-4.35, 2.25, 22.27], [-5.9, 3.28, 23.03], [-1.47, 5.65, 23.89], [-2.93, 5.04, 24.95], [-4.53, 4.04, 25.4], [-0.0, 1.71, 7.47], [-7.4, 6.8, 8.44], [0.0, 3.41, 9.22], [-7.39, 5.59, 9.81], [-5.92, 9.14, 10.68], [1.48, 3.74, 11.58], [0.0, 1.45, 12.09], [1.48, 2.29, 13.0], [0.0, 3.19, 13.9], [-7.39, 5.49, 14.39], [0.0, 0.0, 15.29], [1.48, 3.69, 16.19], [0.0, 1.4, 16.69], [1.48, 2.29, 17.59], [0.0, 3.19, 18.48], [-7.39, 5.49, 18.98], [0.0, 0.0, 19.88], [1.47, 3.68, 20.72], [-0.07, 1.4, 21.29], [1.34, 2.31, 22.11], [-0.03, 3.25, 23.07], [-7.38, 5.6, 23.4], [-5.99, 9.05, 24.24], [1.6, 3.52, 25.14], [-2.96, 1.71, 7.47], [-1.48, 2.21, 8.44], [-2.95, 3.41, 9.22], [-1.48, 1.0, 9.81], [-0.01, 4.55, 10.68], [-1.48, 3.74, 11.58], [0.0, 6.04, 12.09], [-1.48, 2.29, 13.0], [-2.96, 3.19, 13.9], [-1.48, 0.9, 14.39], [0.0, 4.59, 15.29], [-1.48, 3.69, 16.19], [0.0, 5.98, 16.69], [-1.48, 2.29, 17.59], [-2.96, 3.19, 18.48], [-1.48, 0.9, 18.98], [0.0, 4.59, 19.88], [-1.49, 3.69, 20.78], [-0.0, 5.93, 21.38], [-1.55, 2.42, 22.32], [-3.0, 3.26, 23.04], [-1.51, 1.06, 23.87], [0.04, 4.47, 24.8], [-1.69, 3.59, 25.48], [-7.3, 5.53, 48.56], [-6.36, 7.03, 48.18], [-4.52, 6.95, 47.59], [-6.18, 4.09, 47.6], [-4.76, 6.36, 45.44], [-5.98, 4.57, 45.44], [-7.72, 4.86, 44.52], [-5.85, 7.83, 44.4], [-7.33, 5.53, 42.74], [-6.26, 7.15, 42.63], [-4.5, 6.88, 41.71], [-6.23, 4.08, 41.65], [-4.75, 6.38, 39.63], [-5.98, 4.59, 39.56], [-7.74, 4.86, 38.64], [-5.85, 7.82, 38.54], [-7.33, 5.53, 36.87], [-6.26, 7.15, 36.76], [-4.5, 6.88, 35.84], [-6.23, 4.08, 35.78], [-4.75, 6.38, 33.76], [-5.98, 4.59, 33.69], [-7.74, 4.86, 32.77], [-5.85, 7.82, 32.67], [-7.35, 5.55, 30.98], [-6.26, 7.18, 30.85], [-4.45, 6.82, 30.03], [-6.24, 4.04, 30.0], [-4.69, 6.29, 27.91], [-5.93, 4.55, 27.93], [-7.72, 4.82, 27.2], [-5.76, 7.95, 27.59], [-1.39, 2.48, 48.56], [-0.44, 3.97, 48.18], [1.4, 3.89, 47.59], [-0.27, 1.03, 47.6], [1.15, 3.3, 45.44], [-0.07, 1.51, 45.44], [-1.81, 1.8, 44.52], [0.06, 4.77, 44.4], [-1.42, 2.47, 42.74], [-0.34, 4.09, 42.63], [1.41, 3.82, 41.71], [-0.31, 1.02, 41.65], [1.17, 3.32, 39.63], [-0.07, 1.53, 39.56], [-1.82, 1.8, 38.64], [0.06, 4.76, 38.54], [-1.42, 2.47, 36.87], [-0.34, 4.09, 36.76], [1.41, 3.82, 35.84], [-0.31, 1.02, 35.78], [1.17, 3.32, 33.76], [-0.07, 1.53, 33.69], [-1.82, 1.8, 32.77], [0.06, 4.76, 32.67], [-1.4, 2.47, 31.0], [-0.34, 4.09, 30.91], [1.36, 3.88, 29.98], [-0.32, 1.03, 29.84], [1.14, 3.49, 27.81], [-0.08, 1.73, 27.68], [-1.83, 2.09, 26.86], [0.11, 5.07, 26.66], [-4.34, 4.01, 48.56], [-3.4, 5.5, 48.18], [-1.56, 5.42, 47.59], [-3.23, 2.56, 47.6], [-1.8, 4.83, 45.44], [-3.02, 3.04, 45.44], [-4.77, 3.33, 44.52], [-2.9, 6.3, 44.4], [-4.37, 4.0, 42.74], [-3.3, 5.62, 42.63], [-1.54, 5.35, 41.71], [-3.27, 2.55, 41.65], [-1.79, 4.85, 39.63], [-3.02, 3.06, 39.56], [-4.78, 3.33, 38.64], [-2.89, 6.29, 38.54], [-4.37, 4.0, 36.87], [-3.3, 5.62, 36.76], [-1.54, 5.35, 35.84], [-3.27, 2.55, 35.78], [-1.79, 4.85, 33.76], [-3.02, 3.06, 33.69], [-4.78, 3.33, 32.77], [-2.89, 6.29, 32.67], [-4.37, 3.98, 31.03], [-3.29, 5.59, 30.92], [-1.54, 5.35, 29.96], [-3.26, 2.54, 29.96], [-1.74, 4.89, 27.88], [-3.09, 3.14, 27.9], [-4.86, 3.23, 27.02], [-2.89, 6.17, 26.58]], "largest_force_eV_per_A": 0.034}, "run_times": ["structure search with the learned potential PET-MAD and D3 (192 atoms): 604 s on 16 vCPUs (AMD EPYC).", "r²SCAN+rVV10 potentials and edges of a bulk crystal in our DFT code, 2 runs (6 to 8 atoms): 4 s each on 16 vCPUs (AMD EPYC).", "HSE06 band edges of a bulk crystal in our DFT code, 2 runs (6 to 8 atoms): 6 to 22 s each on 16 vCPUs (AMD EPYC).", "r²SCAN+rVV10 relaxation of a slab in our DFT code, 5 runs (96 to 192 atoms): 83 to 857 s each on 16 vCPUs (AMD EPYC, Intel Xeon).", "r²SCAN+rVV10 single point of a slab in our DFT code, 5 runs (96 to 192 atoms): 31 to 174 s each on 16 vCPUs (AMD EPYC, Intel Xeon)."]}